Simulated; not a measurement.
{"series": "Pairs of an interstitial Li with a defect on a site of Ga in β-Ga2O3, at the charge +1", "what_changes": "the partner", "about": "These values are gathered from the members' own records, and the series may have further members that aren't given here. A pair of members is compared in the methods that have both. The methods disagree on it if two put it in opposite orders, each by more than any stated margin, and it's otherwise too close to tell if one is within that margin. Signs are counted likewise. A percentage is null where the mean size is within the margin. Agreement between methods doesn't show that they're right.", "quantities": [{"quantity": "the relaxation volume with the Fermi level tied to the conduction band's edge, in Å³", "methods_and_checks": ["Plane-wave PAW DFT, from supercells' stresses, with each method on its own lattice. Against measurements, and as a share of their mean size, HSE06 missed the volumes of 12 dopants in Si, Ge, GaAs and diamond by 20% on average, the pressure shifts of 16 levels in Si, Ge, GaAs and InP by 19%, and the traceless dipoles of 6 defects in Si and diamond by 26%, with every clear sign right. Most of those levels' shifts are largely the band's own. No other host was checked, and so no oxide or nitride."], "members": [{"member": "Be on a site of Ga", "HSE06": 9.1, "DD-r²SCAN": 9.0, "HSEsol": 8.9}, {"member": "Ca on a site of Ga", "HSE06": 26.7, "DD-r²SCAN": 26.4, "HSEsol": 23.5}, {"member": "Fe on a site of Ga", "HSE06": 14.8, "DD-r²SCAN": 14.8, "r²SCAN": 15.0}, {"member": "Zn on a site of Ga", "HSE06": 16.5, "DD-r²SCAN": 16.2, "r²SCAN": 15.9}], "agreement": {"margin": 0.7, "all methods": {"on_each_member's_sign": {"agree": 4, "disagree": 0}, "on_each_pair's_order": {"agree": 6, "disagree": 0}}, "DD-r²SCAN against HSE06": {"on_each_member's_sign": {"agree": 4, "disagree": 0}, "on_each_pair's_order": {"agree": 6, "disagree": 0}, "mean_difference": -0.175, "mean_absolute_difference_as_percent_of_the_mean_size": 1.0, "mean_absolute_difference_in_changes_between_members_as_percent_of_their_mean_size": 2.0}, "HSEsol against HSE06": {"on_each_member's_sign": {"agree": 2, "disagree": 0}, "on_each_pair's_order": {"agree": 1, "disagree": 0}, "mean_difference": -1.7, "mean_absolute_difference_as_percent_of_the_mean_size": 9.5, "mean_absolute_difference_in_changes_between_members_as_percent_of_their_mean_size": 17.0}, "r²SCAN against HSE06": {"on_each_member's_sign": {"agree": 2, "disagree": 0}, "on_each_pair's_order": {"agree": 1, "disagree": 0}, "mean_difference": -0.2, "mean_absolute_difference_as_percent_of_the_mean_size": 2.6, "mean_absolute_difference_in_changes_between_members_as_percent_of_their_mean_size": 47.1}}}]}